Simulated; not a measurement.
{"series": "Wet etching by water, helped by NH₃, with 3 further water molecules: MH₂ with two M′H₃ groups, one of which leaves", "what_changes": "the elements M and M′", "about": "These values are gathered from the members' own records, and the series may have further members that aren't given here. A pair of members is compared in the methods that have both. The methods disagree on it if two put it in opposite orders, each by more than any stated margin, and it's otherwise too close to tell if one is within that margin. Signs are counted likewise. A percentage is null where the mean size is within the margin. Agreement between methods doesn't show that they're right.", "quantities": [{"quantity": "the free-energy barrier at 25 °C, in kJ/mol, as the largest rise from the separate reactants, their complex or an intermediate", "methods_and_checks": ["Each cluster is a free molecule, whose name gives the bond that breaks after a dash, or as atoms 1 and 2 of its SMILES, and one step's rate isn't a film's etch rate. The functionals' values are def2-TZVPD single points by PySCF 2.15.1, in SMD water unless another continuum is named, on B3LYP-D4's structures, which a learned potential proposed, and with B3LYP-D4's vibrations. Any CCSD(T) is Psi4 1.11's DLPNO, with MP2's correction to the basis limit and ωB97M-V's solvation. The separate reactants are the cluster alone, and the etchant with its waters, each at 1 mol/L but for water, which is pure. Every method's barrier is along the path whose top is the lowest found by ωB97M-V, though it may start from a minimum beside that path, and every method's highest free energy is on that same path, which needn't be the lowest by the other methods. These calculations missed their check against measurements. ωB97M-V's barriers are 13 kJ/mol (17%) off on average for molecules in water, and order 49 of 53 clearly different pairs rightly, but its differences are about as far off as the measured ones are large. Against films' etch rates it's 27 kJ/mol (30%) off for Si, Ge and their compounds, and 44 (54%) too low for metals' oxides. It orders only 24 of 35 clear pairs of films rightly, and wrongly makes nitride faster than silica in dilute HF, and Ge slower than Si in H₂O₂.", "Water's own path also runs in such a bath, so a barrier above water's doesn't mean that this etchant slows the step."], "members": [{"member": "SiH₂(SiH₃)–SiH₃", "note": "Associative.", "ωB97M-V": 85.0, "PBE0-D3(BJ)": 81.7, "r²SCAN-D4": 83.2, "LC-ωPBE-D3(BJ)": 92.8, "CCSD(T)": 100.4, "ωB97M-V in C-PCM": 90.6}, {"member": "SiH₂(GeH₃)–GeH₃", "note": "Direct.", "ωB97M-V": 78.0, "PBE0-D3(BJ)": 74.2, "r²SCAN-D4": 71.6, "LC-ωPBE-D3(BJ)": 80.8, "ωB97M-V in C-PCM": 78.3}, {"member": "GeH₂(SiH₃)–SiH₃", "note": "Direct.", "ωB97M-V": 154.0, "PBE0-D3(BJ)": 150.2, "r²SCAN-D4": 152.0, "LC-ωPBE-D3(BJ)": 160.0, "ωB97M-V in C-PCM": 160.3}, {"member": "GeH₂(GeH₃)–GeH₃", "note": "Direct.", "ωB97M-V": 145.1, "PBE0-D3(BJ)": 133.0, "r²SCAN-D4": 129.1, "LC-ωPBE-D3(BJ)": 145.5, "ωB97M-V in C-PCM": 148.2}], "agreement": {"margin": 4.0, "all methods": {"on_each_member's_sign": {"agree": 4, "disagree": 0}, "on_each_pair's_order": {"agree": 6, "disagree": 0}}, "PBE0-D3(BJ) against ωB97M-V": {"on_each_member's_sign": {"agree": 4, "disagree": 0}, "on_each_pair's_order": {"agree": 6, "disagree": 0}, "mean_difference": -5.75, "mean_absolute_difference_as_percent_of_the_mean_size": 5.0, "mean_absolute_difference_in_changes_between_members_as_percent_of_their_mean_size": 9.2}, "r²SCAN-D4 against ωB97M-V": {"on_each_member's_sign": {"agree": 4, "disagree": 0}, "on_each_pair's_order": {"agree": 6, "disagree": 0}, "mean_difference": -6.55, "mean_absolute_difference_as_percent_of_the_mean_size": 5.7, "mean_absolute_difference_in_changes_between_members_as_percent_of_their_mean_size": 16.3}, "LC-ωPBE-D3(BJ) against ωB97M-V": {"on_each_member's_sign": {"agree": 4, "disagree": 0}, "on_each_pair's_order": {"agree": 6, "disagree": 0}, "mean_difference": 4.25, "mean_absolute_difference_as_percent_of_the_mean_size": 3.7, "mean_absolute_difference_in_changes_between_members_as_percent_of_their_mean_size": 8.8}, "ωB97M-V in C-PCM against ωB97M-V": {"on_each_member's_sign": {"agree": 4, "disagree": 0}, "on_each_pair's_order": {"agree": 6, "disagree": 0}, "mean_difference": 3.82, "mean_absolute_difference_as_percent_of_the_mean_size": 3.3, "mean_absolute_difference_in_changes_between_members_as_percent_of_their_mean_size": 7.1}}}, {"quantity": "the path's highest free energy above the separate reactants at 25 °C, in kJ/mol", "methods_and_checks": ["Each cluster is a free molecule, whose name gives the bond that breaks after a dash, or as atoms 1 and 2 of its SMILES, and one step's rate isn't a film's etch rate. The functionals' values are def2-TZVPD single points by PySCF 2.15.1, in SMD water unless another continuum is named, on B3LYP-D4's structures, which a learned potential proposed, and with B3LYP-D4's vibrations. Any CCSD(T) is Psi4 1.11's DLPNO, with MP2's correction to the basis limit and ωB97M-V's solvation. The separate reactants are the cluster alone, and the etchant with its waters, each at 1 mol/L but for water, which is pure. Every method's barrier is along the path whose top is the lowest found by ωB97M-V, though it may start from a minimum beside that path, and every method's highest free energy is on that same path, which needn't be the lowest by the other methods. These calculations missed their check against measurements. ωB97M-V's barriers are 13 kJ/mol (17%) off on average for molecules in water, and order 49 of 53 clearly different pairs rightly, but its differences are about as far off as the measured ones are large. Against films' etch rates it's 27 kJ/mol (30%) off for Si, Ge and their compounds, and 44 (54%) too low for metals' oxides. It orders only 24 of 35 clear pairs of films rightly, and wrongly makes nitride faster than silica in dilute HF, and Ge slower than Si in H₂O₂.", "Water's own path also runs in such a bath, so a barrier above water's doesn't mean that this etchant slows the step."], "members": [{"member": "SiH₂(SiH₃)–SiH₃", "ωB97M-V": 85.0, "PBE0-D3(BJ)": 81.7, "r²SCAN-D4": 83.2, "LC-ωPBE-D3(BJ)": 92.8, "CCSD(T)": 100.4, "ωB97M-V in C-PCM": 90.6}, {"member": "SiH₂(GeH₃)–GeH₃", "ωB97M-V": 78.0, "PBE0-D3(BJ)": 74.2, "r²SCAN-D4": 71.6, "LC-ωPBE-D3(BJ)": 80.8, "ωB97M-V in C-PCM": 78.3}, {"member": "GeH₂(SiH₃)–SiH₃", "ωB97M-V": 154.0, "PBE0-D3(BJ)": 150.2, "r²SCAN-D4": 152.0, "LC-ωPBE-D3(BJ)": 160.0, "ωB97M-V in C-PCM": 160.3}, {"member": "GeH₂(GeH₃)–GeH₃", "ωB97M-V": 145.1, "PBE0-D3(BJ)": 133.0, "r²SCAN-D4": 129.1, "LC-ωPBE-D3(BJ)": 145.5, "ωB97M-V in C-PCM": 148.2}], "agreement": {"margin": 4.0, "all methods": {"on_each_member's_sign": {"agree": 4, "disagree": 0}, "on_each_pair's_order": {"agree": 6, "disagree": 0}}, "PBE0-D3(BJ) against ωB97M-V": {"on_each_member's_sign": {"agree": 4, "disagree": 0}, "on_each_pair's_order": {"agree": 6, "disagree": 0}, "mean_difference": -5.75, "mean_absolute_difference_as_percent_of_the_mean_size": 5.0, "mean_absolute_difference_in_changes_between_members_as_percent_of_their_mean_size": 9.2}, "r²SCAN-D4 against ωB97M-V": {"on_each_member's_sign": {"agree": 4, "disagree": 0}, "on_each_pair's_order": {"agree": 6, "disagree": 0}, "mean_difference": -6.55, "mean_absolute_difference_as_percent_of_the_mean_size": 5.7, "mean_absolute_difference_in_changes_between_members_as_percent_of_their_mean_size": 16.3}, "LC-ωPBE-D3(BJ) against ωB97M-V": {"on_each_member's_sign": {"agree": 4, "disagree": 0}, "on_each_pair's_order": {"agree": 6, "disagree": 0}, "mean_difference": 4.25, "mean_absolute_difference_as_percent_of_the_mean_size": 3.7, "mean_absolute_difference_in_changes_between_members_as_percent_of_their_mean_size": 8.8}, "ωB97M-V in C-PCM against ωB97M-V": {"on_each_member's_sign": {"agree": 4, "disagree": 0}, "on_each_pair's_order": {"agree": 6, "disagree": 0}, "mean_difference": 3.82, "mean_absolute_difference_as_percent_of_the_mean_size": 3.3, "mean_absolute_difference_in_changes_between_members_as_percent_of_their_mean_size": 7.1}}}]}